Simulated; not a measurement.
{"material": "P6₃/mmc Ti₂AlN(0001) on F-43m CdS(110)", "family": "metals on semiconductors and insulators", "design": {"substrate": "CdS F-43m", "film": "Ti2AlN", "fit": 1}, "method": "One abrupt interface between two stoichiometric slabs in vacuum, at 0 K, with the film strained to the substrate. Indices are on the axes of each space group's standard setting. Each crystal was relaxed beforehand in r²SCAN+rVV10 in VASP. The learned potential PET-MAD ranked its faces and endings, and with D3 chose the arrangement, and but for magnetic metals and some other magnets set the film's thinning and inner displacements and each slab's far face, which DFT holds as they are. r²SCAN+rVV10 in our DFT code (PAW, 480 eV, dipole correction) relaxed up to 6 Å on each side of the interface, and the same atoms of each slab alone, for up to three pairs of endings. The values are those of the pair with the highest work of separation less the cost of its two cuts, which is the potential's less what the bare slabs gain in DFT. Band edges are those of the unstrained bulk crystals in HSE06, plus any spin–orbit shift from r²SCAN in VASP, lined up by the atoms' potentials in each slab's middle, and followed to the interface along any field there.", "check_against_measurements": {"summary": "The barriers were compared with published measurements on 249 pairs, whatever face was measured and with a pair's two barriers related by its measured gap, and were 0.45 eV off for electrons and 0.53 for holes (root mean square), with the largest misses on wide gaps. Their differences between two substrates under one metal beat predicting none, though for electrons only narrowly without the gaps of over 5 eV, but those between two metals on one substrate didn't: they were 0.44 eV off against 0.38, though 70% of those measured at 0.2 eV or more had the right sign. The works were compared with those of 62 pairs, mostly from liquid drops on ceramics or glass and then raised by 28% (the median by which the solid metals' calculated surface energies exceed their liquids' measured surface tensions), and were 0.76 J/m² too high on average, most of all on nitrides, SiC and diamond, and their differences were worse than predicting none (1.04 against 0.54 J/m²). The dipole is unchecked. Where two metals' barriers were calculated to differ by 0.65 eV or more, the measured difference was typically a third of that, so a ranking of metals is the calculation's, and may not hold in real contacts. The 25 electron barriers that were calculated at 0.6 eV or less, with 1.5 eV or more for holes, were 0.5 eV too low on average. About a fifth of the library was added after this comparison: most of its magnets, ordered alloys and semimetals, every crystal of over 24 atoms, and those with Pr, Nd or a noble gas. Eleven electron barriers with those metals, seven of them Cr's, were then 0.77 eV off, or 0.43 without Cr on BN, which was 2.2 eV too low. Three more were stopped unfinished.", "properties": {"electron barrier": {"bar": "missed, with an error in a change of substrate of 0.63 eV, against a bar of 0.40 and 1.31 for predicting no change", "least_change_taken_as_resolved": "0.65 eV"}, "hole barrier": {"bar": "missed, with an error in a change of substrate of 0.80 eV, against a bar of 0.40 and 1.71 for predicting no change", "least_change_taken_as_resolved": "0.8 eV"}}, "failed": {"a barrier's change between two metals on one substrate": "an error of 0.44 eV, against a bar of 0.40 and 0.38 for predicting no change", "work of separation": "an error in a change of 1.04 J/m², against a bar of 0.45 and 0.54 for predicting no change"}}, "known_limit": "Against measurements of liquid metals on crystals with a gap, this method's works of separation did worse than predicting no change. They are those of ideal, clean faces, and can be many times the measured ones, above all on diamond, SiC and nitrides. Our DFT code often warns that a k-mesh, which is shifted off Γ, lacks the crystal's symmetry. For 107 bulk crystals with that warning, the HSE06 gaps were within 0.1 eV of VASP's. Its effect on the slabs is untested.", "warnings": ["Nothing tests how far the two crystals would react in time, or whether this interface could be grown. Other faces, endings or oxygen contents can give very different values."], "caution": "Some of these results are doubtful; see the notes after them.", "substrate": {"formula": "CdS", "space_group": "F-43m", "lattice_lengths_A": [5.862, 5.862, 5.862], "face": "(110)", "cells_in_the_ending": 1, "outer_planes_before_relaxing": "CdS, CdS at 2.1 Å", "on_the_relaxed_bare_face": "each element's outermost atom lies at a depth of 0.0 Å for S and 0.7 Å for Cd", "hse06_gap_eV": 2.11, "r2scan_rvv10_gap_without_spin_orbit_coupling_eV": 1.5, "spin_orbit_coupling_included": true, "bare_ionisation_energy_eV": 6.69, "bare_electron_affinity_eV": 4.58}, "film": {"formula": "Ti2AlN", "space_group": "P6_3/mmc", "lattice_lengths_A": [2.975, 2.975, 13.605], "face": "(0001)", "cells_in_the_ending": 1, "outer_planes_before_relaxing": "Ti, N at 1.2 Å, Ti at 2.3 Å", "on_the_relaxed_bare_face": "each element's outermost atom lies at a depth of 0.0 Å for Ti, 1.1 Å for N and 4.6 Å for Al", "note": "The lattice lengths are the unstrained crystal's, and the bare levels the strained film's.", "bare_work_function_eV": 4.87}, "fit": "16 cells of Ti₂AlN(0001) on 5 of CdS(110), with [11-20] along [001], in 121.5 Å² and 238 atoms; the film is strained by +0.5% and −1.5% in the plane and +0.3% along its normal", "values": {"electron_barrier_eV": 0.02, "hole_barrier_eV": 2.09, "work_of_separation_J_per_m2": 2.81, "shortest_distance_across_A": 2.37, "interface_dipole_eV": 0.26}, "standard_errors": {"electron_barrier_eV": 0.2, "hole_barrier_eV": 0.2, "interface_dipole_eV": 0.2}, "definitions": {"electron_barrier_eV": "The substrate's conduction edge less the Fermi level.", "hole_barrier_eV": "The Fermi level less the substrate's valence edge.", "work_of_separation_J_per_m2": "The energy to part the interface into two relaxed slabs, with the film still strained.", "shortest_distance_across_A": "The shortest distance between an atom of the substrate and one of the film.", "interface_dipole_eV": "How far joining raises the film's levels against the substrate's, from where a common vacuum level puts them.", "standard_errors": "Rough allowances for tied endings, a field in a slab, charge in r²SCAN's bands or a semimetal's gap on the k-mesh. They aren't statistical, and leave out the method's own error."}, "search": ["the learned potential PET-MAD, with D3's dispersion, relaxed 32 placings of 2 pairs of endings, and has a work of separation of 3.08 J/m² for this one", "CdS ends, before relaxing and in one cell of its face, in CdS, CdS at 2.1 Å", "Ti₂AlN ends, before relaxing and in one cell of its face, in Ti, N at 1.2 Å, Ti at 2.3 Å"], "other_endings": [], "bonding": "shortest distance across 2.37 Å (Ti–S, the film's atom first); contacts within 1.17 times their covalent radii and 0.7 Å of both atoms' shortest: Ti–S 12.3 per nm² at 2.37–2.68 Å, Ti–Cd 13.2 per nm² at 2.66–3.11 Å", "structure": {"cell_A": [[0.0, 5.862, 0.0], [-20.725, 0.0, 0.0], [0.0, 0.0, 48.0]], "symbols": "Cd S Cd S Cd S Cd S Cd S Cd S Cd S Cd S Cd S Cd S Cd S Cd S Cd S Cd S Cd S Cd S Cd S Cd S Cd S Cd S Cd S Cd S Cd S Cd S Cd S Cd S Cd S Cd S Cd S Cd S Cd S Cd S Cd S Cd S Cd S Cd S Cd S Cd S Cd S Cd S Cd S Cd S Cd S Cd S Cd S Cd S Cd S Cd S Cd S Cd S Cd S Cd S Cd S Cd S Cd S Al Ti N Ti Al Ti N Ti Al Ti N Ti Al Ti N Ti Al Ti N Ti Al Ti N Ti Al Ti N Ti Al Ti N Ti Al Ti N Ti Al Ti N Ti Al Ti N Ti Al Ti N Ti Al Ti N Ti Al Ti N Ti Al Ti N Ti Al Ti N Ti Al Ti N Ti Al Ti N Ti Al Ti N Ti Al Ti N Ti Al Ti N Ti Al Ti N Ti Al Ti N Ti Al Ti N Ti Al Ti N Ti Al Ti N Ti Al Ti N Ti Al Ti N Ti Al Ti N Ti Al Ti N Ti Al Ti N Ti Al Ti N Ti", "substrate_atoms": 110, "positions_from_the_learned_potential_A": [[-16.57, 0.44, 7.45], [-14.5, 1.59, 6.8], [-14.5, 2.96, 8.89], [-16.57, 4.42, 9.06], [-16.58, 0.05, 11.13], [-14.5, 1.51, 11.03], [-14.51, 2.93, 13.14], [-16.58, 4.4, 13.14], [-16.58, 0.0, 15.21], [-14.51, 1.47, 15.21], [-14.51, 2.93, 17.28], [-16.58, 4.4, 17.28], [-16.58, 0.0, 19.36], [-14.51, 1.47, 19.36], [-14.51, 2.93, 21.43], [-16.58, 4.4, 21.43], [-16.69, 0.05, 23.41], [-14.56, 1.44, 23.52], [-14.66, 2.99, 25.44], [-16.68, 4.49, 25.51], [-15.64, 5.49, 27.55], [-15.32, 2.62, 28.11], [-12.43, 0.44, 7.45], [-10.36, 1.59, 6.8], [-10.36, 2.96, 8.89], [-12.43, 4.42, 9.06], [-12.43, 0.05, 11.13], [-10.36, 1.51, 11.03], [-10.36, 2.93, 13.14], [-12.44, 4.4, 13.14], [-12.44, 0.0, 15.21], [-10.36, 1.47, 15.21], [-10.36, 2.93, 17.28], [-12.44, 4.4, 17.28], [-12.44, 0.0, 19.36], [-10.36, 1.47, 19.36], [-10.36, 2.93, 21.43], [-12.44, 4.4, 21.43], [-12.46, 0.04, 23.43], [-10.41, 1.52, 23.56], [-10.39, 3.03, 25.55], [-12.54, 4.36, 25.45], [-12.31, 5.53, 27.62], [-10.44, 2.54, 28.11], [-8.28, 0.44, 7.45], [-6.21, 1.59, 6.8], [-6.21, 2.96, 8.89], [-8.28, 4.42, 9.06], [-8.29, 0.05, 11.13], [-6.21, 1.51, 11.03], [-6.22, 2.93, 13.14], [-8.29, 4.4, 13.14], [-8.29, 0.0, 15.21], [-6.22, 1.47, 15.21], [-6.22, 2.93, 17.28], [-8.29, 4.4, 17.28], [-8.29, 0.0, 19.36], [-6.22, 1.47, 19.36], [-6.22, 2.93, 21.43], [-8.29, 4.4, 21.43], [-8.33, 0.13, 23.35], [-6.2, 1.46, 23.51], [-6.28, 2.98, 25.46], [-8.32, 4.46, 25.35], [-7.92, 5.4, 27.58], [-6.71, 2.52, 28.01], [-4.14, 0.44, 7.45], [-2.06, 1.59, 6.8], [-2.07, 2.96, 8.89], [-4.14, 4.42, 9.06], [-4.14, 0.05, 11.13], [-2.07, 1.51, 11.03], [-2.07, 2.93, 13.14], [-4.15, 4.4, 13.14], [-4.15, 0.0, 15.21], [-2.07, 1.47, 15.21], [-2.07, 2.93, 17.28], [-4.15, 4.4, 17.28], [-4.15, 0.0, 19.36], [-2.07, 1.47, 19.36], [-2.07, 2.93, 21.43], [-4.15, 4.4, 21.43], [-4.11, 0.03, 23.43], [-2.04, 1.47, 23.55], [-2.03, 3.0, 25.53], [-4.16, 4.37, 25.46], [-4.6, 5.49, 27.62], [-1.72, 2.48, 28.08], [-20.72, 0.44, 7.45], [-18.65, 1.59, 6.8], [-18.65, 2.96, 8.89], [-20.72, 4.42, 9.06], [-20.72, 0.05, 11.13], [-18.65, 1.51, 11.03], [-18.65, 2.93, 13.14], [0.0, 4.4, 13.14], [0.0, 0.0, 15.21], [-18.65, 1.47, 15.21], [-18.65, 2.93, 17.28], [0.0, 4.4, 17.28], [0.0, 0.0, 19.36], [-18.65, 1.47, 19.36], [-18.65, 2.93, 21.43], [0.0, 4.4, 21.43], [-20.65, 0.07, 23.42], [-18.65, 1.59, 23.63], [-18.59, 2.85, 25.88], [-20.61, 4.35, 25.42], [-0.23, 5.35, 27.63], [-18.34, 1.2, 28.02], [-15.52, 5.46, 41.2], [-16.4, 1.07, 38.97], [-17.27, 5.46, 37.8], [-15.54, 5.46, 36.63], [-16.42, 1.07, 34.42], [-15.56, 5.48, 32.18], [-17.27, 5.49, 31.01], [-16.41, 1.1, 29.79], [-12.92, 3.99, 41.2], [-13.81, 5.46, 38.97], [-14.68, 4.0, 37.8], [-12.95, 4.0, 36.63], [-13.82, 5.47, 34.42], [-12.95, 3.99, 32.2], [-14.67, 4.0, 31.04], [-13.79, 5.47, 29.94], [-15.52, 2.53, 41.2], [-16.4, 4.0, 38.97], [-17.27, 2.53, 37.8], [-15.54, 2.53, 36.63], [-16.42, 4.0, 34.42], [-15.55, 2.53, 32.18], [-17.28, 2.54, 31.0], [-16.37, 4.0, 29.89], [-12.92, 1.06, 41.2], [-13.81, 2.53, 38.97], [-14.68, 1.07, 37.8], [-12.95, 1.07, 36.63], [-13.82, 2.54, 34.42], [-12.95, 1.07, 32.21], [-14.68, 1.08, 31.02], [-13.78, 2.53, 29.91], [-10.33, 5.46, 41.2], [-11.22, 1.07, 38.97], [-12.09, 5.46, 37.8], [-10.36, 5.46, 36.63], [-11.23, 1.07, 34.42], [-10.37, 5.46, 32.23], [-12.08, 5.46, 31.1], [-11.22, 1.05, 29.86], [-7.74, 3.99, 41.2], [-8.63, 5.46, 38.97], [-9.5, 4.0, 37.8], [-7.77, 4.0, 36.63], [-8.64, 5.47, 34.42], [-7.77, 3.97, 32.22], [-9.49, 3.97, 31.06], [-8.62, 5.46, 30.09], [-10.33, 2.53, 41.2], [-11.22, 4.0, 38.97], [-12.09, 2.53, 37.8], [-10.36, 2.53, 36.63], [-11.23, 4.0, 34.42], [-10.35, 2.53, 32.2], [-12.06, 2.53, 31.05], [-11.2, 4.01, 29.89], [-7.74, 1.06, 41.2], [-8.63, 2.53, 38.97], [-9.5, 1.07, 37.8], [-7.77, 1.07, 36.63], [-8.64, 2.54, 34.42], [-7.76, 1.08, 32.22], [-9.49, 1.09, 31.06], [-8.59, 2.52, 29.77], [-5.15, 5.46, 41.2], [-6.04, 1.07, 38.97], [-6.91, 5.46, 37.8], [-5.18, 5.46, 36.63], [-6.05, 1.07, 34.42], [-5.2, 5.46, 32.21], [-6.89, 5.45, 31.09], [-6.05, 1.03, 29.8], [-2.56, 3.99, 41.2], [-3.45, 5.46, 38.97], [-4.31, 4.0, 37.8], [-2.59, 4.0, 36.63], [-3.46, 5.47, 34.42], [-2.6, 3.98, 32.23], [-4.32, 3.98, 31.07], [-3.45, 5.45, 30.03], [-5.15, 2.53, 41.2], [-6.04, 4.0, 38.97], [-6.91, 2.53, 37.8], [-5.18, 2.53, 36.63], [-6.05, 4.0, 34.42], [-5.18, 2.52, 32.19], [-6.9, 2.52, 31.05], [-6.05, 3.99, 29.84], [-2.56, 1.06, 41.2], [-3.45, 2.53, 38.97], [-4.31, 1.07, 37.8], [-2.59, 1.07, 36.63], [-3.46, 2.54, 34.42], [-2.6, 1.07, 32.22], [-4.32, 1.06, 31.06], [-3.43, 2.52, 29.84], [-20.7, 5.46, 41.2], [-0.86, 1.07, 38.97], [-1.72, 5.46, 37.8], [-0.0, 5.46, 36.63], [-0.87, 1.07, 34.42], [-20.72, 5.48, 32.19], [-1.71, 5.46, 31.1], [-0.9, 1.06, 29.89], [-18.11, 3.99, 41.2], [-18.99, 5.46, 38.97], [-19.86, 4.0, 37.8], [-18.14, 4.0, 36.63], [-19.01, 5.47, 34.42], [-18.13, 4.01, 32.17], [-19.87, 4.02, 31.06], [-19.0, 5.47, 29.83], [-20.7, 2.53, 41.2], [-0.86, 4.0, 38.97], [-1.72, 2.53, 37.8], [-0.0, 2.53, 36.63], [-0.87, 4.0, 34.42], [-20.72, 2.53, 32.19], [-1.75, 2.52, 31.1], [-0.89, 3.97, 29.91], [-18.11, 1.06, 41.2], [-18.99, 2.53, 38.97], [-19.86, 1.07, 37.8], [-18.14, 1.07, 36.63], [-19.01, 2.54, 34.42], [-18.14, 1.08, 32.16], [-19.86, 1.08, 31.0], [-18.99, 2.58, 29.87]], "relaxed_positions_A": [[-16.57, 0.44, 7.45], [-14.5, 1.59, 6.8], [-14.5, 2.96, 8.89], [-16.57, 4.42, 9.06], [-16.58, 0.05, 11.13], [-14.5, 1.51, 11.03], [-14.51, 2.93, 13.14], [-16.58, 4.4, 13.14], [-16.58, 0.0, 15.21], [-14.51, 1.47, 15.21], [-14.51, 2.93, 17.28], [-16.58, 4.4, 17.28], [-16.58, 0.0, 19.36], [-14.51, 1.47, 19.36], [-14.51, 2.93, 21.43], [-16.58, 4.4, 21.43], [-16.82, 0.11, 23.4], [-14.57, 1.42, 23.49], [-14.76, 3.01, 25.39], [-16.66, 4.61, 25.56], [-15.41, 5.53, 27.53], [-15.36, 2.53, 28.08], [-12.43, 0.44, 7.45], [-10.36, 1.59, 6.8], [-10.36, 2.96, 8.89], [-12.43, 4.42, 9.06], [-12.43, 0.05, 11.13], [-10.36, 1.51, 11.03], [-10.36, 2.93, 13.14], [-12.44, 4.4, 13.14], [-12.44, 0.0, 15.21], [-10.36, 1.47, 15.21], [-10.36, 2.93, 17.28], [-12.44, 4.4, 17.28], [-12.44, 0.0, 19.36], [-10.36, 1.47, 19.36], [-10.36, 2.93, 21.43], [-12.44, 4.4, 21.43], [-12.47, 0.05, 23.45], [-10.39, 1.51, 23.55], [-10.37, 3.02, 25.58], [-12.53, 4.32, 25.42], [-12.27, 5.41, 27.65], [-10.42, 2.47, 28.12], [-8.28, 0.44, 7.45], [-6.21, 1.59, 6.8], [-6.21, 2.96, 8.89], [-8.28, 4.42, 9.06], [-8.29, 0.05, 11.13], [-6.21, 1.51, 11.03], [-6.22, 2.93, 13.14], [-8.29, 4.4, 13.14], [-8.29, 0.0, 15.21], [-6.22, 1.47, 15.21], [-6.22, 2.93, 17.28], [-8.29, 4.4, 17.28], [-8.29, 0.0, 19.36], [-6.22, 1.47, 19.36], [-6.22, 2.93, 21.43], [-8.29, 4.4, 21.43], [-8.32, 0.1, 23.38], [-6.18, 1.43, 23.49], [-6.21, 2.99, 25.43], [-8.29, 4.46, 25.4], [-7.65, 5.43, 27.59], [-6.62, 2.48, 27.99], [-4.14, 0.44, 7.45], [-2.06, 1.59, 6.8], [-2.07, 2.96, 8.89], [-4.14, 4.42, 9.06], [-4.14, 0.05, 11.13], [-2.07, 1.51, 11.03], [-2.07, 2.93, 13.14], [-4.15, 4.4, 13.14], [-4.15, 0.0, 15.21], [-2.07, 1.47, 15.21], [-2.07, 2.93, 17.28], [-4.15, 4.4, 17.28], [-4.15, 0.0, 19.36], [-2.07, 1.47, 19.36], [-2.07, 2.93, 21.43], [-4.15, 4.4, 21.43], [-4.06, 0.04, 23.44], [-2.0, 1.45, 23.53], [-1.86, 3.03, 25.47], [-4.08, 4.33, 25.43], [-4.55, 5.44, 27.61], [-1.65, 2.43, 28.07], [-20.72, 0.44, 7.45], [-18.65, 1.59, 6.8], [-18.65, 2.96, 8.89], [-20.72, 4.42, 9.06], [-20.72, 0.05, 11.13], [-18.65, 1.51, 11.03], [-18.65, 2.93, 13.14], [0.0, 4.4, 13.14], [0.0, 0.0, 15.21], [-18.65, 1.47, 15.21], [-18.65, 2.93, 17.28], [0.0, 4.4, 17.28], [0.0, 0.0, 19.36], [-18.65, 1.47, 19.36], [-18.65, 2.93, 21.43], [0.0, 4.4, 21.43], [-20.51, 0.1, 23.43], [-18.65, 1.73, 23.63], [-18.51, 3.9, 27.31], [-20.51, 4.42, 25.47], [-0.56, 5.48, 27.56], [-18.33, 1.04, 28.08], [-15.54, 5.41, 41.23], [-16.43, 1.02, 39.0], [-17.29, 5.41, 37.83], [-15.57, 5.42, 36.66], [-16.44, 1.02, 34.45], [-15.58, 5.43, 32.19], [-17.3, 5.42, 30.99], [-16.43, 1.04, 29.82], [-12.95, 3.94, 41.23], [-13.84, 5.41, 39.0], [-14.7, 3.95, 37.83], [-12.98, 3.95, 36.66], [-13.85, 5.42, 34.45], [-12.98, 3.94, 32.22], [-14.7, 3.94, 31.02], [-13.79, 5.42, 29.97], [-15.54, 2.48, 41.23], [-16.43, 3.95, 39.0], [-17.29, 2.48, 37.83], [-15.57, 2.48, 36.66], [-16.44, 3.95, 34.45], [-15.57, 2.49, 32.18], [-17.3, 2.49, 31.0], [-16.41, 3.94, 29.85], [-12.95, 1.01, 41.23], [-13.84, 2.48, 39.0], [-14.7, 1.02, 37.83], [-12.98, 1.02, 36.66], [-13.85, 2.49, 34.45], [-12.97, 1.03, 32.22], [-14.69, 1.04, 31.02], [-13.81, 2.49, 29.86], [-10.36, 5.41, 41.23], [-11.24, 1.02, 39.0], [-12.11, 5.41, 37.83], [-10.39, 5.42, 36.66], [-11.26, 1.02, 34.45], [-10.4, 5.42, 32.24], [-12.1, 5.42, 31.09], [-11.21, 1.0, 29.88], [-7.77, 3.94, 41.23], [-8.65, 5.41, 39.0], [-9.52, 3.95, 37.83], [-7.8, 3.95, 36.66], [-8.67, 5.42, 34.45], [-7.78, 3.92, 32.23], [-9.5, 3.92, 31.06], [-8.65, 5.41, 30.06], [-10.36, 2.48, 41.23], [-11.24, 3.95, 39.0], [-12.11, 2.48, 37.83], [-10.39, 2.48, 36.66], [-11.26, 3.95, 34.45], [-10.38, 2.48, 32.2], [-12.08, 2.48, 31.03], [-11.21, 3.96, 29.91], [-7.77, 1.01, 41.23], [-8.65, 2.48, 39.0], [-9.52, 1.02, 37.83], [-7.8, 1.02, 36.66], [-8.67, 2.49, 34.45], [-7.78, 1.04, 32.22], [-9.51, 1.04, 31.05], [-8.6, 2.47, 29.78], [-5.18, 5.41, 41.23], [-6.06, 1.02, 39.0], [-6.93, 5.41, 37.83], [-5.21, 5.42, 36.66], [-6.08, 1.02, 34.45], [-5.22, 5.41, 32.21], [-6.92, 5.41, 31.07], [-6.08, 0.98, 29.8], [-2.59, 3.94, 41.23], [-3.47, 5.41, 39.0], [-4.34, 3.95, 37.83], [-2.62, 3.95, 36.66], [-3.49, 5.42, 34.45], [-2.61, 3.94, 32.24], [-4.34, 3.94, 31.04], [-3.45, 5.41, 30.03], [-5.18, 2.48, 41.23], [-6.06, 3.95, 39.0], [-6.93, 2.48, 37.83], [-5.21, 2.48, 36.66], [-6.08, 3.95, 34.45], [-5.2, 2.48, 32.18], [-6.9, 2.48, 31.03], [-6.08, 3.96, 29.83], [-2.59, 1.01, 41.23], [-3.47, 2.48, 39.0], [-4.34, 1.02, 37.83], [-2.62, 1.02, 36.66], [-3.49, 2.49, 34.45], [-2.62, 1.03, 32.24], [-4.34, 1.03, 31.04], [-3.44, 2.48, 29.83], [-20.72, 5.41, 41.23], [-0.88, 1.02, 39.0], [-1.75, 5.41, 37.83], [-0.03, 5.42, 36.66], [-0.9, 1.02, 34.45], [-20.74, 5.42, 32.2], [-1.74, 5.41, 31.1], [-0.94, 1.03, 29.9], [-18.13, 3.94, 41.23], [-19.02, 5.41, 39.0], [-19.88, 3.95, 37.83], [-18.16, 3.95, 36.66], [-19.03, 5.42, 34.45], [-18.15, 3.96, 32.17], [-19.9, 3.95, 31.03], [-19.03, 5.42, 29.84], [-20.72, 2.48, 41.23], [-0.88, 3.95, 39.0], [-1.75, 2.48, 37.83], [-0.03, 2.48, 36.66], [-0.9, 3.95, 34.45], [-20.74, 2.49, 32.21], [-1.77, 2.49, 31.09], [-0.91, 3.95, 29.89], [-18.13, 1.01, 41.23], [-19.02, 2.48, 39.0], [-19.88, 1.02, 37.83], [-18.16, 1.02, 36.66], [-19.03, 2.49, 34.45], [-18.15, 1.02, 32.17], [-19.89, 1.03, 31.0], [-19.01, 2.5, 29.87]], "largest_force_eV_per_A": 0.066}, "notes_on_the_results": {"warnings": ["The Fermi level has reached r²SCAN's own conduction band, whose carriers hold it back, so the barriers are less sure. The edges are read just behind the relaxed atoms.", "The joined cell has rearranged, moving an atom of Cd in CdS by 2.0 Å, and another search could end elsewhere.", "The crystals have begun to react or mix, and the values include that. These atoms have lost at least half of their shortest bonds to their own crystal, and are bonded to the other: 2 Cd of CdS (from S to Ti) and 1 S of CdS (from Cd to Ti)."]}, "run_times": ["structure search with the learned potential PET-MAD and D3 (238 atoms): 274 s on 16 vCPUs (AMD EPYC).", "r²SCAN+rVV10 potentials and edges of a bulk crystal in our DFT code (2 atoms): 13 s on 16 vCPUs (Intel Xeon).", "HSE06 band edges of a bulk crystal in our DFT code (2 atoms): 7 s on 16 vCPUs (Intel Xeon).", "r²SCAN+rVV10 relaxation of a slab in our DFT code (238 atoms): 1,944 s on 60 vCPUs (Intel Xeon).", "r²SCAN+rVV10 single point of a slab in our DFT code (238 atoms): 510 s on 60 vCPUs (Intel Xeon).", "r²SCAN+rVV10 relaxation of a slab in our DFT code, 2 runs (110 to 128 atoms): 116 to 181 s each on 16 vCPUs (AMD EPYC, Intel Xeon).", "r²SCAN+rVV10 single point of a slab in our DFT code, 2 runs (110 to 128 atoms): 118 to 236 s each on 16 vCPUs (Intel Xeon)."]}